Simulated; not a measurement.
{"formula": "CaCl2·H2O", "space_group": "Pnma", "property": "orbital make-up of the electronic states", "method": {"name": "r²SCAN+rVV10, with Löwdin's projections of the states", "program": "our DFT code", "known_error": "In our tests on 61 crystals, our DFT code and VASP agreed within 0.05 eV on a centre and 1 point on a share nine times in ten, but another choice of orbitals often changes a share by 10 to 60% of itself, and typically moves a centre by 0.1 eV, or by 0.3 for an early metal's d and 0.7 for a metal's p."}, "notes": ["Our DFT code projects the states on free atoms' orbitals, made orthogonal by Löwdin's method, and our own script averages over energy, so counts and shares are approximate.", "A shell's centre is the mean energy of the middle 80% of its filled states, over all its element's atoms, and its marks are the means around their 10% and 90% points. Its count includes its share of the bonds, so a formally empty shell has one too.", "What a shell has below the lowest energy that is counted, as in the 2s bands of N, O and F, is left out, so its count can be short.", "Energies are from the valence-band top, and states are counted down to −12 eV. A shell may have gaps between its marks, so its centre is a mean and needn't be a level. Weight in a distant band can pull a mark far out, and the centre too.", "The shares of the highest filled and the lowest empty state are means over any states that are degenerate with them. Those within 0.3 eV can differ, since a flatter band nearby can outweigh that state.", "The rest of the states lies in shells that aren't named, such as most elements' outer s, or in no orbital, as between the atoms. Most metals' empty p shells aren't projected on, so their neighbours' counts and shares take in part of that weight.", "The empty d shell of Ca is projected on for the shares, and not for the counts.", "The d shell of Ca is wide enough to take in part of the neighbours' states, so its weight in the filled states can be too high.", "The remaining notes are on the crystal's structure and ground state.", "The gap in r²SCAN+rVV10 is typically 20 to 30% too narrow, by our tests."], "structure": {"cell": {"a": 10.719, "b": 3.79, "c": 8.812}, "sites": [["Ca", "4c", 0.1754, 0.25, 0.1082], ["O", "4c", 0.1756, 0.25, 0.6048], ["H", "4c", 0.1117, 0.25, 0.6836], ["H", "4c", 0.1291, 0.25, 0.5101], ["Cl", "4c", 0.3869, 0.25, 0.8304], ["Cl", "4c", 0.3986, 0.25, 0.3913]], "relaxed_in": "r²SCAN+rVV10", "starting_structure": "a guess, made by putting other elements into another crystal's structure, and relaxing or resizing it with learned potentials"}, "values": {"filled_shells": {"O 2p": {"electrons_per_atom": 5.0, "centre_eV": -4.69, "lower_mark_eV": -7.8, "upper_mark_eV": -2.0}, "H 1s": {"electrons_per_atom": 0.3, "centre_eV": -7.25, "lower_mark_eV": -7.8, "upper_mark_eV": -3.9}, "Cl 3p": {"electrons_per_atom": 5.7, "centre_eV": -1.22, "lower_mark_eV": -2.3, "upper_mark_eV": -0.4}}, "shares_within_0.3_eV_of_the_valence_band_top_percent": {"Cl 3p": 97, "O 2p": 2, "Ca 3d": 1, "the rest": 1}, "shares_within_0.3_eV_of_the_conduction_band_bottom_percent": {"Ca 3d": 76, "Cl 3p": 2, "H 1s": 1, "the rest": 21}, "shares_of_the_highest_filled_state_percent": {"Cl 3p": 96, "O 2p": 2, "the rest": 1}, "shares_of_the_lowest_empty_state_percent": {"Ca 3d": 74, "H 1s": 1, "Cl 3p": 1, "the rest": 24}}, "ground_state": {"method": "r²SCAN+rVV10", "program": "our DFT code", "energy_above_hull_meV_per_atom": 0, "magnetic_order": "none"}, "run_times": {"this_property": ["Our DFT code, r²SCAN+rVV10 single point with density of states, 2 runs (24 atoms, 63 k-points, 630-point k-mesh for the density of states): 23 to 50 s each on 16 vCPUs.", "Of these, the runs added for the analysis of the shells (methods run: r²SCAN+rVV10) used 6.1 vCPU-minutes.", "Of these, the runs added for the analysis of the band edges (methods run: r²SCAN+rVV10) used 13 vCPU-minutes.", "A calculation may also rest on runs that weren't added for it."]}}